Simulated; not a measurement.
{"formula": "CuSbF7", "space_group": "Imma", "property": "refractive index and optical absorption", "method": {"name": "r²SCAN by independent particles, moved to HSE06's gap, without excitons, local fields, phonons or spin–orbit coupling", "program": "dft", "known_error": "We have no test on magnets, and in our tests on 54 other crystals with direct gaps over 1.2 eV, it missed the refractive index measured below the gap by 3% on average."}, "notes": ["The onsets share the error of HSE06's gap. In our tests on 44 magnetic insulators of 3d metals, HSE06 missed the measured gap, mostly an edge of absorption, by 0.7 eV on average, and was usually too wide.", "Coordinates of k are in the reciprocal axes of the conventional cell.", "The remaining notes are on the crystal's structure and ground state.", "r²SCAN can choose the wrong magnetic order, or give one to a crystal that really has none."], "caution": "Some of these results are doubtful; see the notes after them.", "structure": {"cell": {"a": 7.037, "b": 11.233, "c": 7.137}, "sites": [["Cu", "4c", 0.25, 0.25, 0.25], ["Sb", "4a", 0, 0, 0], ["F", "4e", 0, 0.25, 0.3262], ["F", "8h", 0, 0.0389, 0.7464], ["F", "16j", 0.1912, 0.1182, 0.0459]], "relaxed_in": "r²SCAN", "starting_structure": "a guess, made by putting other elements into another crystal's structure, and relaxing or resizing it with learned potentials"}, "values": {"refractive_index_at_long_wavelengths": 1.4, "electronic_permittivity": 1.96, "refractive_index_at_589_nm": 1.41, "refractive_index_at_589_nm_by_polarisation": {"along a": 1.44, "along b": 1.39, "along c": 1.39}, "birefringence_at_long_wavelengths": 0.04, "birefringence_at_589_nm": 0.045, "abbe_number": 69, "onset_of_direct_absorption_at_1_per_μm_eV": 5.68, "onset_above_band_gap_eV": 0.81, "onset_of_direct_absorption_at_10_per_μm_eV": 6.31, "direct_absorption_at_589_nm_per_μm": 0, "efficiency_of_an_ideal_solar_cell_0.5_μm_thick_by_direct_absorption_percent": 0.0}, "ground_state": {"method": "r²SCAN", "program": "dft", "energy_above_hull_meV_per_atom": 0, "magnetic_order": "antiferromagnetic"}, "notes_on_the_results": {"notes": ["Every transition is moved up by 3.37 eV, which makes the least direct gap 4.92 eV, as in HSE06. The band gap in HSE06 is 4.88 eV, and without phonons nothing is absorbed between the two.", "The transition across r²SCAN's least direct gap, at the zone-boundary point k = (0.5, 0, 0.5), is forbidden or nearly so: its Kane energy 2|p|²/m is under 0.01 eV. No transition at that point up to 3.0 eV higher has a mean Kane energy of 1 eV.", "Direct absorption that is under 1 per μm, but can still matter in a thick piece, begins at the least direct gap of 4.92 eV.", "Some polarisation reaches 1 per μm at 5.02 eV, but from 5.09 to 5.67 eV none does, and only at 5.91 eV do they all. By axis, it is first reached at 5.90 eV along a, 5.02 eV along b and 5.69 eV along c. In between, the strongest absorption falls back to 0.00 per μm, at 5.24 eV.", "Up to 12 eV, the mean ε₂, smoothed, has peaks of 1.0 at 6.5 eV, 0.68 at 7.9 eV, 0.59 at 8.6 eV and 1.0 at 11.1 eV.", "The shift exceeds the gap that it corrects, so the strength of the absorption near the edge is uncertain. Where that absorption is strong, the index is uncertain too, even at long wavelengths. In a magnet one shift for all transitions is crude, and those within an ion's own shell, which colour many such crystals, are missing. If p, d or f levels of Sb form a band edge, spin–orbit coupling mixes them, which can brighten a weak or forbidden transition, though not one that parity forbids, and can shrink the spread between polarisations.", "A weaker band lies below the main absorption, and the onset at 1 per μm may be either's.", "The remaining notes are on the crystal's structure and ground state.", "Without a U, the gap in r²SCAN of a compound with moments on an open d shell can be several times too narrow."]}, "run_times": {"this_property": ["HSE06 single point with band energies (18 atoms, 3×3×3 k-mesh, bands at 5 k-points, spin-polarised): 60 s on 16 vCPUs (AMD EPYC).", "r²SCAN single point with independent-particle optics, 2 runs (18 atoms, 128 k-points, spin-polarised): 38 s (1 k-point for the optics, 27 empty bands) and 5.8 min (59 empty bands) on 16 vCPUs (AMD EPYC).", "Together these used 2.0 vCPU-hours."]}}